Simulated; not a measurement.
{"material": "P2₁3 FeSi(100) on Cm B₄C(010)", "family": "junctions of semiconductors and insulators", "design": {"substrate": "B4C", "film": "FeSi", "fit": 1}, "method": "One abrupt interface between two stoichiometric slabs in vacuum, at 0 K, with the film strained to the substrate. Indices are on the axes of each space group's standard setting. Each crystal was relaxed beforehand in r²SCAN+rVV10 in VASP. The learned potential PET-MAD ranked its faces and endings, and with D3 chose the arrangement, and but for magnetic metals and some other magnets set the film's thinning and inner displacements and each slab's far face, which DFT holds as they are. r²SCAN+rVV10 in our DFT code (PAW, 480 eV, dipole correction) relaxed up to 6 Å on each side of the interface, and the same atoms of each slab alone, for up to three pairs of endings. The values are those of the pair with the highest work of separation less the cost of its two cuts, which is the potential's less what the bare slabs gain in DFT. Band edges are those of the unstrained bulk crystals in HSE06, plus any spin–orbit shift from r²SCAN in VASP, lined up by the atoms' potentials in each slab's middle, and followed to the interface along any field there.", "check_against_measurements": {"summary": "The valence offsets were compared with published measurements on 103 pairs, whatever face was measured, and the conduction offsets on 40, many of them derived from measured gaps. They were 0.91 and 0.93 eV off (root mean square). Half of the valence offsets were within 0.38 eV, but 19 missed by over 1 eV, and the worst by 3.9 eV. Sorted afterwards, those with a face that is said to be made neutral by a partly filled plane, or with a warning of a field, did no better than predicting no change, and those with a gap of over 6 eV were about 1.2 eV off. The work and the dipole are unchecked. About a fifth of the library was added after this comparison: most of its magnets, ordered alloys and semimetals, every crystal of over 24 atoms, and those with Pr, Nd or a noble gas.", "properties": {"valence offset": {"bar": "missed, with a mean error in a change of 0.92 eV, against a bar of 0.35 and 1.76 for predicting no change", "least_change_taken_as_resolved": "0.95 eV"}, "conduction offset": {"bar": "missed, with a mean error in a change of 0.70 eV, against a bar of 0.35 and 1.42 for predicting no change", "least_change_taken_as_resolved": "0.95 eV"}}}, "warnings": ["FeSi is taken to have no magnetic order, and so has no spin here, whether or not r²SCAN would give it a moment.", "B₄C is a small ordered cell, which stands for a crystal whose mixed atoms are usually disordered. Its gap and band edges may differ from a random one's by a few tenths of an eV.", "Real boron carbide's gap is much narrower than any ordered cell's.", "Nothing tests how far the two crystals would react in time, or whether this interface could be grown. Other faces, endings or oxygen contents can give very different values."], "caution": "Some of these results are doubtful; see the notes after them.", "substrate": {"formula": "B4C", "space_group": "Cm", "lattice_lengths_A": [8.747, 5.592, 5.041], "face": "(010)", "cells_in_the_ending": 1, "outer_planes_before_relaxing": "B₂, B₂ at 0.5 Å, B₄C₃ at 1.4 Å, B₂ at 2.3 Å", "on_the_relaxed_bare_face": "each element's outermost atom lies at a depth of 0.0 Å for B and 1.8 Å for C", "hse06_gap_eV": 3.78, "r2scan_rvv10_gap_without_spin_orbit_coupling_eV": 3.19, "spin_orbit_coupling_included": false, "bare_ionisation_energy_eV": 6.29, "bare_electron_affinity_eV": 2.51}, "film": {"formula": "FeSi", "space_group": "P2_13", "lattice_lengths_A": [4.399, 4.399, 4.399], "face": "(100)", "cells_in_the_ending": 1, "outer_planes_before_relaxing": "FeSi, FeSi at 0.9 Å, FeSi at 2.2 Å", "on_the_relaxed_bare_face": "each element's outermost atom lies at a depth of 0.0 Å for Si and 0.0 Å for Fe", "note": "The lattice lengths are the unstrained crystal's, and the bare levels the strained film's.", "hse06_gap_eV": 1.46, "r2scan_rvv10_gap_without_spin_orbit_coupling_eV": 0.33, "spin_orbit_coupling_included": false, "bare_ionisation_energy_eV": 5.31, "bare_electron_affinity_eV": 3.86}, "fit": "4 cells of FeSi(100) on 2 of B₄C(010), with [001] along [100], in 77.3 Å² and 356 atoms; the film is strained by +2.8% and −2.8% in the plane and +0.2% along its normal", "values": {"valence_offset_eV": 0.89, "conduction_offset_eV": -1.44, "work_of_separation_J_per_m2": 3.54, "shortest_distance_across_A": 1.91, "interface_dipole_eV": -0.1, "alignment": "straddling (type I), with the lower conduction edge in FeSi and the higher valence edge in FeSi"}, "standard_errors": {}, "definitions": {"valence_offset_eV": "The film's valence edge less the substrate's.", "conduction_offset_eV": "The film's conduction edge less the substrate's.", "work_of_separation_J_per_m2": "The energy to part the interface into two relaxed slabs, with the film still strained.", "shortest_distance_across_A": "The shortest distance between an atom of the substrate and one of the film.", "interface_dipole_eV": "How far joining raises the film's levels against the substrate's, from where a common vacuum level puts them."}, "search": ["the learned potential PET-MAD, with D3's dispersion, relaxed 32 placings of 2 pairs of endings, and has a work of separation of 3.74 J/m² for this one", "B₄C ends, before relaxing and in one cell of its face, in B₂, B₂ at 0.5 Å, B₄C₃ at 1.4 Å, B₂ at 2.3 Å", "FeSi ends, before relaxing and in one cell of its face, in FeSi, FeSi at 0.9 Å, FeSi at 2.2 Å", "FeSi is chiral, and the search may have laid it in either hand"], "other_endings": ["in the same DFT with B₄C ending in B, B₂ at 0.5 Å, B at 1.0 Å, B₄C₃ at 1.9 Å (the cut goes through a plane of B₂, and leaves it partly filled, with B), which ranks 0.64 J/m² behind: valence offset +0.52 eV, conduction offset −1.81 eV, dipole −0.29 eV and work of separation 2.56 J/m², with a bare ionisation energy of 6.12 eV for B₄C and Fe–B nearest across (its joined cell's furthest atom, of B, moved 1.24 Å; less sure, for next to no gap in the joined cell, states deep in a bare slab's gap, a rearranged joined cell and the start of a reaction or of mixing)"], "bonding": "shortest distance across 1.91 Å (Fe–B, the film's atom first); contacts within 1.17 times their covalent radii and 0.7 Å of both atoms' shortest: Fe–B 14.2 per nm² at 1.91–2.23 Å, Si–B 3.9 per nm² at 2.04–2.12 Å", "structure": {"cell_A": [[-4.211, 7.666, 0.0], [-5.872, -7.666, 0.0], [0.0, 0.0, 53.76]], "symbols": "B B B B B B B B C C C B B B B B B B B B B B B C C C B B B B B B B B B B B B C C C B B B B B B B B B B B B C C C B B B B B B B B B B B B C C C B B B B B B B B B B B B C C C B B B B B B B B B B B B C C C B B B B B B B B B B B B C C C B B B B B B B B B B B B C C C B B B B B B B B B B B B C C C B B B B B B B B B B B B C C C B B B B B B B B B B B B C C C B B B B Fe Si Si Fe Fe Si Si Fe Fe Si Si Fe Fe Si Si Fe Fe Si Si Fe Fe Si Si Fe Fe Si Si Fe Fe Si Si Fe Fe Si Si Fe Fe Si Si Fe Fe Si Si Fe Fe Si Si Fe Fe Si Si Fe Fe Si Si Fe Fe Si Si Fe Fe Si Si Fe Fe Si Si Fe Fe Si Si Fe Fe Si Si Fe Fe Si Si Fe Fe Si Si Fe Fe Si Si Fe Fe Si Si Fe Fe Si Si Fe Fe Si Si Fe Fe Si Si Fe Fe Si Si Fe Fe Si Si Fe Fe Si Si Fe Fe Si Si Fe Fe Si Si Fe Fe Si Si Fe Fe Si Si Fe Fe Si Si Fe Fe Si Si Fe Fe Si Si Fe Fe Si Si Fe Fe Si Si Fe Fe Si Si Fe Fe Si Si Fe Fe Si Si Fe Fe Si Si Fe Fe Si Si Fe Fe Si Si Fe", "substrate_atoms": 180, "positions_from_the_learned_potential_A": [[-7.91, -2.79, 6.6], [-6.5, -1.96, 6.59], [-6.5, -3.5, 7.12], [-7.9, -1.26, 7.13], [-2.15, 3.76, 7.9], [-5.41, -2.39, 7.91], [-6.35, -0.84, 7.89], [-1.74, 1.48, 7.65], [-2.98, 5.3, 7.93], [-0.73, 0.56, 8.01], [-2.77, 2.39, 8.0], [-7.94, -1.08, 8.84], [-6.45, -3.66, 8.85], [-5.83, -6.65, 9.26], [-3.51, 1.91, 9.27], [-6.44, -1.91, 9.33], [-7.95, -2.82, 9.35], [-3.52, 0.2, 9.81], [-5.84, -4.94, 9.82], [-5.05, 0.01, 10.71], [-2.5, 1.41, 10.71], [-3.47, 2.93, 10.7], [-3.87, 5.32, 10.75], [-0.86, 1.5, 10.72], [-2.79, 4.38, 10.71], [-5.77, -1.41, 10.7], [-5.84, -4.93, 11.61], [-3.51, 0.19, 11.62], [-7.94, -2.82, 12.07], [-6.44, -1.91, 12.08], [-3.51, 1.92, 12.13], [-5.83, -6.65, 12.14], [-6.45, -3.64, 12.59], [-7.95, -1.1, 12.6], [-2.11, 3.83, 13.5], [-5.44, -2.41, 13.5], [-6.41, -0.89, 13.5], [-1.78, 1.49, 13.5], [-2.96, 5.34, 13.5], [-0.69, 0.56, 13.5], [-2.85, 2.44, 13.5], [-7.95, -1.1, 14.4], [-6.45, -3.64, 14.41], [-5.83, -6.65, 14.86], [-3.51, 1.92, 14.88], [-6.44, -1.91, 14.93], [-7.94, -2.82, 14.94], [-3.51, 0.19, 15.39], [-5.84, -4.93, 15.4], [-5.04, -0.0, 16.3], [-2.51, 1.42, 16.3], [-3.47, 2.94, 16.3], [-3.89, 5.32, 16.3], [-0.86, 1.51, 16.3], [-2.8, 4.39, 16.3], [-5.78, -1.4, 16.3], [-5.84, -4.93, 17.2], [-3.51, 0.19, 17.21], [-7.94, -2.82, 17.66], [-6.44, -1.91, 17.67], [-3.51, 1.92, 17.72], [-5.83, -6.65, 17.73], [-6.45, -3.64, 18.19], [-7.95, -1.1, 18.19], [-7.97, -3.83, 19.09], [-5.44, -2.42, 19.09], [-6.41, -0.91, 19.08], [-1.75, 1.48, 19.03], [-2.96, 5.32, 19.1], [-0.68, 0.54, 19.09], [-2.81, 2.43, 19.06], [-7.94, -1.12, 19.97], [-6.45, -3.65, 20.0], [-5.84, -6.66, 20.43], [-3.49, 1.9, 20.39], [-6.44, -1.93, 20.51], [-7.94, -2.82, 20.55], [-3.5, 0.15, 20.89], [-5.83, -4.93, 20.97], [-5.02, -0.1, 21.81], [-2.48, 1.38, 21.8], [-3.45, 2.94, 21.77], [-3.82, 5.29, 22.33], [-0.85, 1.48, 21.85], [-2.84, 4.37, 21.82], [-5.68, -1.48, 21.76], [-5.85, -4.9, 22.74], [-3.45, 0.12, 22.66], [-3.49, 1.83, 23.11], [-5.92, -6.61, 23.29], [-2.87, -2.79, 6.6], [-5.67, 5.7, 6.59], [-5.67, 4.17, 7.12], [-2.86, -1.26, 7.13], [-7.19, 3.76, 7.9], [-4.58, 5.27, 7.91], [-1.31, -0.84, 7.89], [-6.78, 1.48, 7.65], [-3.81, -2.36, 7.93], [-5.77, 0.56, 8.01], [-7.81, 2.39, 8.0], [-2.9, -1.08, 8.84], [-5.62, 4.01, 8.85], [-5.0, 1.02, 9.26], [-8.55, 1.91, 9.27], [-5.61, 5.76, 9.33], [-2.91, -2.82, 9.35], [-8.56, 0.2, 9.81], [-5.0, 2.72, 9.82], [-5.88, -7.66, 10.71], [-7.54, 1.41, 10.71], [-4.3, -4.74, 10.7], [-4.7, -2.35, 10.75], [-5.9, 1.5, 10.72], [-3.62, -3.28, 10.71], [-4.94, 6.26, 10.7], [-5.01, 2.73, 11.61], [-8.55, 0.19, 11.62], [-2.9, -2.82, 12.07], [-5.61, 5.76, 12.08], [-8.55, 1.92, 12.13], [-5.0, 1.02, 12.14], [-5.62, 4.02, 12.59], [-2.91, -1.1, 12.6], [-7.15, 3.83, 13.5], [-4.61, 5.25, 13.5], [-1.37, -0.89, 13.5], [-6.82, 1.49, 13.5], [-3.79, -2.33, 13.5], [-5.73, 0.56, 13.5], [-7.89, 2.44, 13.5], [-2.91, -1.1, 14.4], [-5.62, 4.02, 14.41], [-5.0, 1.02, 14.86], [-8.55, 1.92, 14.88], [-5.61, 5.76, 14.93], [-2.9, -2.82, 14.94], [-8.55, 0.19, 15.39], [-5.01, 2.73, 15.4], [-4.21, 7.66, 16.3], [-7.55, 1.42, 16.3], [-4.3, -4.73, 16.3], [-4.72, -2.35, 16.3], [-5.9, 1.51, 16.3], [-3.63, -3.28, 16.3], [-4.95, 6.27, 16.3], [-5.01, 2.73, 17.2], [-8.55, 0.19, 17.21], [-2.9, -2.82, 17.66], [-5.61, 5.76, 17.67], [-8.55, 1.92, 17.72], [-5.0, 1.02, 17.73], [-5.62, 4.02, 18.19], [-2.91, -1.1, 18.19], [-2.95, -3.81, 19.11], [-4.61, 5.25, 19.14], [-1.35, -0.92, 19.13], [-6.8, 1.49, 19.03], [-3.8, -2.33, 19.1], [-5.74, 0.54, 19.06], [-7.88, 2.44, 19.08], [-2.89, -1.13, 19.98], [-5.65, 4.04, 20.02], [-5.0, 1.0, 20.38], [-8.54, 1.93, 20.42], [-5.62, 5.74, 20.63], [-2.95, -2.79, 20.61], [-8.55, 0.17, 20.94], [-5.0, 2.74, 20.9], [-4.22, 7.65, 21.86], [-7.5, 1.44, 21.77], [-4.27, -4.72, 21.87], [-5.03, -2.56, 22.56], [-5.88, 1.48, 21.73], [-3.79, -3.22, 21.88], [-4.96, 6.25, 22.09], [-4.97, 2.63, 22.62], [-8.49, 0.26, 22.65], [-8.38, 1.94, 23.28], [-5.03, 0.98, 23.09], [-1.18, 0.69, 47.13], [-5.39, -5.32, 47.17], [-2.22, 2.62, 46.49], [-8.63, 0.45, 46.28], [-2.73, 0.91, 45.04], [-6.25, -6.61, 45.02], [-1.71, -1.12, 44.19], [-7.17, -4.74, 44.08], [-1.15, 0.59, 42.88], [-5.38, -5.3, 42.8], [-2.18, 2.62, 42.01], [-8.67, 0.49, 41.9], [-2.71, 0.91, 40.69], [-6.25, -6.62, 40.6], [-1.7, -1.13, 39.8], [-7.17, -4.74, 39.69], [-1.16, 0.59, 38.48], [-5.37, -5.3, 38.4], [-2.18, 2.62, 37.6], [-8.67, 0.49, 37.49], [-2.71, 0.91, 36.28], [-6.25, -6.62, 36.19], [-1.7, -1.13, 35.39], [-7.17, -4.74, 35.28], [-1.16, 0.59, 34.07], [-5.37, -5.3, 33.99], [-2.18, 2.62, 33.19], [-8.67, 0.49, 33.08], [-2.71, 0.91, 31.87], [-6.25, -6.62, 31.78], [-1.7, -1.13, 30.98], [-7.17, -4.74, 30.87], [-1.16, 0.59, 29.67], [-5.37, -5.3, 29.58], [-2.17, 2.62, 28.79], [-8.68, 0.49, 28.71], [-2.69, 0.9, 27.46], [-6.24, -6.63, 27.37], [-1.66, -1.1, 26.57], [-7.17, -4.73, 26.52], [-1.1, 0.65, 25.2], [-5.47, -5.2, 25.09], [-2.22, 2.67, 24.47], [-8.66, 0.32, 24.55], [-3.28, 4.53, 47.13], [-7.49, -1.49, 47.17], [-4.33, 6.46, 46.49], [-6.52, -3.38, 46.28], [-4.83, 4.75, 45.04], [-8.35, -2.78, 45.02], [-3.81, 2.71, 44.19], [-9.28, -0.9, 44.08], [-3.26, 4.42, 42.88], [-7.48, -1.46, 42.8], [-4.28, 6.46, 42.01], [-6.57, -3.34, 41.9], [-4.81, 4.74, 40.69], [-8.36, -2.79, 40.6], [-3.8, 2.71, 39.8], [-9.27, -0.91, 39.69], [-3.27, 4.42, 38.48], [-7.48, -1.46, 38.4], [-4.28, 6.46, 37.6], [-6.57, -3.34, 37.49], [-4.81, 4.74, 36.28], [-8.36, -2.79, 36.19], [-3.8, 2.71, 35.39], [-9.27, -0.91, 35.28], [-3.27, 4.42, 34.07], [-7.48, -1.46, 33.99], [-4.28, 6.46, 33.19], [-6.57, -3.34, 33.08], [-4.81, 4.74, 31.87], [-8.36, -2.79, 31.78], [-3.8, 2.71, 30.98], [-9.27, -0.91, 30.87], [-3.27, 4.42, 29.67], [-7.48, -1.46, 29.58], [-4.29, 6.45, 28.79], [-6.56, -3.35, 28.68], [-4.82, 4.75, 27.46], [-8.36, -2.79, 27.37], [-3.79, 2.74, 26.62], [-9.29, -0.91, 26.54], [-3.34, 4.51, 25.25], [-7.46, -1.56, 25.11], [-4.46, 6.34, 24.34], [-6.43, -3.38, 24.04], [-7.27, 2.61, 47.13], [-5.61, 4.26, 47.17], [-4.1, -3.13, 46.49], [-4.64, 2.37, 46.28], [-4.61, -4.84, 45.04], [-6.47, 2.97, 45.02], [-7.8, 0.79, 44.19], [-3.19, -2.82, 44.08], [-7.25, 2.51, 42.88], [-5.6, 4.29, 42.8], [-4.06, -3.13, 42.01], [-4.68, 2.41, 41.9], [-4.59, -4.84, 40.69], [-6.47, 2.96, 40.6], [-7.79, 0.79, 39.8], [-3.18, -2.82, 39.69], [-7.25, 2.5, 38.48], [-5.6, 4.29, 38.4], [-4.06, -3.13, 37.6], [-4.68, 2.41, 37.49], [-4.59, -4.84, 36.28], [-6.47, 2.96, 36.19], [-7.79, 0.79, 35.39], [-3.18, -2.82, 35.28], [-7.25, 2.5, 34.07], [-5.6, 4.29, 33.99], [-4.06, -3.13, 33.19], [-4.68, 2.41, 33.08], [-4.59, -4.84, 31.87], [-6.47, 2.96, 31.78], [-7.79, 0.79, 30.98], [-3.18, -2.82, 30.87], [-7.25, 2.5, 29.67], [-5.6, 4.29, 29.58], [-4.05, -3.13, 28.78], [-4.68, 2.41, 28.69], [-4.6, -4.82, 27.46], [-6.47, 2.97, 27.36], [-7.79, 0.83, 26.68], [-3.14, -2.81, 26.44], [-7.42, 2.54, 25.2], [-5.68, 4.31, 24.97], [-4.08, -3.15, 24.38], [-4.76, 2.35, 24.55], [-5.17, -1.22, 47.13], [-3.5, 0.43, 47.17], [-6.21, 0.71, 46.49], [-2.53, -1.46, 46.28], [-6.72, -1.0, 45.04], [-4.37, -0.86, 45.02], [-5.7, -3.04, 44.19], [-5.29, 1.01, 44.08], [-5.14, -1.33, 42.88], [-3.49, 0.45, 42.8], [-6.16, 0.71, 42.01], [-2.58, -1.43, 41.9], [-6.7, -1.01, 40.69], [-4.37, -0.87, 40.6], [-5.68, -3.04, 39.8], [-5.28, 1.01, 39.69], [-5.15, -1.33, 38.48], [-3.49, 0.45, 38.4], [-6.16, 0.71, 37.6], [-2.58, -1.43, 37.49], [-6.7, -1.01, 36.28], [-4.37, -0.87, 36.19], [-5.68, -3.04, 35.39], [-5.28, 1.01, 35.28], [-5.15, -1.33, 34.07], [-3.49, 0.45, 33.99], [-6.16, 0.71, 33.19], [-2.58, -1.43, 33.08], [-6.7, -1.01, 31.87], [-4.37, -0.87, 31.78], [-5.68, -3.04, 30.98], [-5.28, 1.01, 30.87], [-5.15, -1.33, 29.67], [-3.49, 0.45, 29.58], [-6.16, 0.7, 28.8], [-2.57, -1.43, 28.67], [-6.7, -1.02, 27.49], [-4.35, -0.89, 27.39], [-5.69, -3.03, 26.57], [-5.29, 0.99, 26.58], [-5.15, -1.31, 25.31], [-3.43, 0.34, 25.15], [-6.32, 0.57, 24.61], [-2.55, -1.4, 23.88]], "relaxed_positions_A": [[-7.91, -2.79, 6.6], [-6.5, -1.96, 6.59], [-6.5, -3.5, 7.12], [-7.9, -1.26, 7.13], [-2.15, 3.76, 7.9], [-5.41, -2.39, 7.91], [-6.35, -0.84, 7.89], [-1.74, 1.48, 7.65], [-2.98, 5.3, 7.93], [-0.73, 0.56, 8.01], [-2.77, 2.39, 8.0], [-7.94, -1.08, 8.84], [-6.45, -3.66, 8.85], [-5.83, -6.65, 9.26], [-3.51, 1.91, 9.27], [-6.44, -1.91, 9.33], [-7.95, -2.82, 9.35], [-3.52, 0.2, 9.81], [-5.84, -4.94, 9.82], [-5.05, 0.01, 10.71], [-2.5, 1.41, 10.71], [-3.47, 2.93, 10.7], [-3.87, 5.32, 10.75], [-0.86, 1.5, 10.72], [-2.79, 4.38, 10.71], [-5.77, -1.41, 10.7], [-5.84, -4.93, 11.61], [-3.51, 0.19, 11.62], [-7.94, -2.82, 12.07], [-6.44, -1.91, 12.08], [-3.51, 1.92, 12.13], [-5.83, -6.65, 12.14], [-6.45, -3.64, 12.59], [-7.95, -1.1, 12.6], [-2.11, 3.83, 13.5], [-5.44, -2.41, 13.5], [-6.41, -0.89, 13.5], [-1.78, 1.49, 13.5], [-2.96, 5.34, 13.5], [-0.69, 0.56, 13.5], [-2.85, 2.44, 13.5], [-7.95, -1.1, 14.4], [-6.45, -3.64, 14.41], [-5.83, -6.65, 14.86], [-3.51, 1.92, 14.88], [-6.44, -1.91, 14.93], [-7.94, -2.82, 14.94], [-3.51, 0.19, 15.39], [-5.84, -4.93, 15.4], [-5.04, -0.0, 16.3], [-2.51, 1.42, 16.3], [-3.47, 2.94, 16.3], [-3.89, 5.32, 16.3], [-0.86, 1.51, 16.3], [-2.8, 4.39, 16.3], [-5.78, -1.4, 16.3], [-5.84, -4.93, 17.2], [-3.51, 0.19, 17.21], [-7.94, -2.82, 17.66], [-6.44, -1.91, 17.67], [-3.51, 1.92, 17.72], [-5.83, -6.65, 17.73], [-6.45, -3.64, 18.19], [-7.95, -1.1, 18.19], [-7.98, -3.83, 19.09], [-5.44, -2.41, 19.09], [-6.42, -0.9, 19.08], [-1.76, 1.49, 19.06], [-2.96, 5.34, 19.11], [-0.69, 0.55, 19.09], [-2.82, 2.44, 19.05], [-7.94, -1.12, 19.99], [-6.46, -3.66, 19.99], [-5.83, -6.66, 20.44], [-3.49, 1.92, 20.39], [-6.43, -1.94, 20.51], [-7.94, -2.83, 20.56], [-3.49, 0.16, 20.9], [-5.84, -4.93, 20.98], [-4.98, -0.14, 21.8], [-2.48, 1.39, 21.81], [-3.46, 2.95, 21.78], [-3.82, 5.31, 22.4], [-0.84, 1.49, 21.86], [-2.87, 4.39, 21.82], [-5.65, -1.53, 21.77], [-5.86, -4.89, 22.78], [-3.45, 0.12, 22.69], [-3.49, 1.84, 23.11], [-5.94, -6.62, 23.34], [-2.87, -2.79, 6.6], [-5.67, 5.7, 6.59], [-5.67, 4.17, 7.12], [-2.86, -1.26, 7.13], [-7.19, 3.76, 7.9], [-4.58, 5.27, 7.91], [-1.31, -0.84, 7.89], [-6.78, 1.48, 7.65], [-3.81, -2.36, 7.93], [-5.77, 0.56, 8.01], [-7.81, 2.39, 8.0], [-2.9, -1.08, 8.84], [-5.62, 4.01, 8.85], [-5.0, 1.02, 9.26], [-8.55, 1.91, 9.27], [-5.61, 5.76, 9.33], [-2.91, -2.82, 9.35], [-8.56, 0.2, 9.81], [-5.0, 2.72, 9.82], [-5.88, -7.66, 10.71], [-7.54, 1.41, 10.71], [-4.3, -4.74, 10.7], [-4.7, -2.35, 10.75], [-5.9, 1.5, 10.72], [-3.62, -3.28, 10.71], [-4.94, 6.26, 10.7], [-5.01, 2.73, 11.61], [-8.55, 0.19, 11.62], [-2.9, -2.82, 12.07], [-5.61, 5.76, 12.08], [-8.55, 1.92, 12.13], [-5.0, 1.02, 12.14], [-5.62, 4.02, 12.59], [-2.91, -1.1, 12.6], [-7.15, 3.83, 13.5], [-4.61, 5.25, 13.5], [-1.37, -0.89, 13.5], [-6.82, 1.49, 13.5], [-3.79, -2.33, 13.5], [-5.73, 0.56, 13.5], [-7.89, 2.44, 13.5], [-2.91, -1.1, 14.4], [-5.62, 4.02, 14.41], [-5.0, 1.02, 14.86], [-8.55, 1.92, 14.88], [-5.61, 5.76, 14.93], [-2.9, -2.82, 14.94], [-8.55, 0.19, 15.39], [-5.01, 2.73, 15.4], [-4.21, 7.66, 16.3], [-7.55, 1.42, 16.3], [-4.3, -4.73, 16.3], [-4.72, -2.35, 16.3], [-5.9, 1.51, 16.3], [-3.63, -3.28, 16.3], [-4.95, 6.27, 16.3], [-5.01, 2.73, 17.2], [-8.55, 0.19, 17.21], [-2.9, -2.82, 17.66], [-5.61, 5.76, 17.67], [-8.55, 1.92, 17.72], [-5.0, 1.02, 17.73], [-5.62, 4.02, 18.19], [-2.91, -1.1, 18.19], [-2.95, -3.81, 19.12], [-4.62, 5.25, 19.14], [-1.36, -0.91, 19.12], [-6.83, 1.5, 19.06], [-3.8, -2.32, 19.1], [-5.75, 0.55, 19.06], [-7.89, 2.45, 19.08], [-2.89, -1.11, 19.98], [-5.65, 4.04, 20.02], [-5.0, 1.0, 20.38], [-8.53, 1.94, 20.45], [-5.63, 5.75, 20.63], [-2.96, -2.77, 20.63], [-8.55, 0.18, 20.96], [-5.01, 2.75, 20.9], [-4.22, 7.64, 21.88], [-7.5, 1.44, 21.79], [-4.28, -4.7, 21.9], [-5.1, -2.6, 22.65], [-5.87, 1.47, 21.74], [-3.8, -3.19, 21.95], [-4.97, 6.25, 22.08], [-4.98, 2.62, 22.63], [-8.5, 0.27, 22.68], [-8.37, 1.97, 23.32], [-5.01, 0.95, 23.1], [-1.14, 0.68, 47.17], [-5.34, -5.33, 47.21], [-2.18, 2.61, 46.53], [-8.59, 0.44, 46.32], [-2.69, 0.9, 45.08], [-6.21, -6.63, 45.06], [-1.67, -1.13, 44.23], [-7.13, -4.75, 44.12], [-1.11, 0.58, 42.93], [-5.34, -5.31, 42.84], [-2.13, 2.61, 42.05], [-8.63, 0.48, 41.94], [-2.67, 0.9, 40.73], [-6.21, -6.63, 40.64], [-1.66, -1.14, 39.84], [-7.13, -4.75, 39.73], [-1.12, 0.57, 38.52], [-5.33, -5.31, 38.44], [-2.13, 2.61, 37.64], [-8.63, 0.48, 37.53], [-2.67, 0.9, 36.32], [-6.21, -6.63, 36.23], [-1.66, -1.14, 35.43], [-7.13, -4.75, 35.33], [-1.12, 0.57, 34.12], [-5.33, -5.31, 34.03], [-2.13, 2.61, 33.23], [-8.63, 0.48, 33.12], [-2.67, 0.9, 31.91], [-6.21, -6.63, 31.83], [-1.66, -1.14, 31.02], [-7.13, -4.75, 30.92], [-1.12, 0.57, 29.71], [-5.33, -5.31, 29.62], [-2.13, 2.61, 28.82], [-8.64, 0.47, 28.74], [-2.67, 0.89, 27.51], [-6.21, -6.63, 27.4], [-1.63, -1.12, 26.62], [-7.15, -4.73, 26.56], [-1.08, 0.62, 25.25], [-5.42, -5.21, 25.19], [-2.17, 2.6, 24.5], [-8.65, 0.35, 24.58], [-3.24, 4.51, 47.17], [-7.45, -1.5, 47.21], [-4.29, 6.44, 46.53], [-6.48, -3.39, 46.32], [-4.79, 4.74, 45.08], [-8.31, -2.79, 45.06], [-3.77, 2.7, 44.23], [-9.24, -0.92, 44.12], [-3.22, 4.41, 42.93], [-7.44, -1.48, 42.84], [-4.24, 6.44, 42.05], [-6.52, -3.36, 41.94], [-4.77, 4.73, 40.73], [-8.32, -2.8, 40.64], [-3.76, 2.69, 39.84], [-9.23, -0.92, 39.73], [-3.22, 4.41, 38.52], [-7.44, -1.48, 38.44], [-4.24, 6.44, 37.64], [-6.52, -3.36, 37.53], [-4.77, 4.73, 36.32], [-8.32, -2.8, 36.23], [-3.76, 2.69, 35.43], [-9.23, -0.92, 35.33], [-3.22, 4.41, 34.12], [-7.44, -1.48, 34.03], [-4.24, 6.44, 33.23], [-6.52, -3.36, 33.12], [-4.77, 4.73, 31.91], [-8.32, -2.8, 31.83], [-3.76, 2.69, 31.02], [-9.23, -0.92, 30.92], [-3.22, 4.41, 29.71], [-7.44, -1.48, 29.62], [-4.25, 6.44, 28.82], [-6.53, -3.36, 28.72], [-4.79, 4.73, 27.5], [-8.34, -2.8, 27.4], [-3.75, 2.73, 26.63], [-9.25, -0.92, 26.55], [-3.31, 4.49, 25.25], [-7.43, -1.56, 25.17], [-4.45, 6.33, 24.36], [-6.39, -3.41, 24.14], [-7.23, 2.6, 47.17], [-5.57, 4.25, 47.21], [-4.06, -3.14, 46.53], [-4.6, 2.36, 46.32], [-4.57, -4.85, 45.08], [-6.43, 2.96, 45.06], [-7.76, 0.78, 44.23], [-3.15, -2.83, 44.12], [-7.21, 2.49, 42.93], [-5.56, 4.27, 42.84], [-4.02, -3.14, 42.05], [-4.64, 2.39, 41.94], [-4.55, -4.85, 40.73], [-6.43, 2.95, 40.64], [-7.75, 0.78, 39.84], [-3.14, -2.84, 39.73], [-7.21, 2.49, 38.52], [-5.56, 4.27, 38.44], [-4.02, -3.14, 37.64], [-4.64, 2.39, 37.53], [-4.55, -4.85, 36.32], [-6.43, 2.95, 36.23], [-7.75, 0.78, 35.43], [-3.14, -2.84, 35.33], [-7.21, 2.49, 34.12], [-5.56, 4.27, 34.03], [-4.02, -3.14, 33.23], [-4.64, 2.39, 33.12], [-4.55, -4.85, 31.91], [-6.43, 2.95, 31.83], [-7.75, 0.78, 31.02], [-3.14, -2.84, 30.92], [-7.21, 2.49, 29.71], [-5.56, 4.27, 29.62], [-4.01, -3.14, 28.82], [-4.64, 2.39, 28.73], [-4.56, -4.83, 27.51], [-6.43, 2.98, 27.39], [-7.74, 0.81, 26.71], [-3.12, -2.82, 26.46], [-7.36, 2.51, 25.23], [-5.67, 4.3, 24.97], [-4.07, -3.17, 24.41], [-4.74, 2.33, 24.58], [-5.13, -1.24, 47.17], [-3.46, 0.42, 47.21], [-6.17, 0.69, 46.53], [-2.49, -1.48, 46.32], [-6.68, -1.01, 45.08], [-4.33, -0.88, 45.06], [-5.65, -3.05, 44.23], [-5.25, 1.0, 44.12], [-5.1, -1.34, 42.93], [-3.45, 0.44, 42.84], [-6.12, 0.69, 42.05], [-2.54, -1.44, 41.94], [-6.66, -1.02, 40.73], [-4.33, -0.88, 40.64], [-5.64, -3.06, 39.84], [-5.24, 1.0, 39.73], [-5.11, -1.34, 38.52], [-3.45, 0.44, 38.44], [-6.12, 0.69, 37.64], [-2.54, -1.44, 37.53], [-6.66, -1.02, 36.32], [-4.33, -0.88, 36.23], [-5.64, -3.06, 35.43], [-5.24, 1.0, 35.33], [-5.11, -1.34, 34.12], [-3.45, 0.44, 34.03], [-6.12, 0.69, 33.23], [-2.54, -1.44, 33.12], [-6.66, -1.02, 31.91], [-4.33, -0.88, 31.83], [-5.64, -3.06, 31.02], [-5.24, 1.0, 30.92], [-5.11, -1.34, 29.71], [-3.45, 0.44, 29.62], [-6.12, 0.69, 28.83], [-2.54, -1.45, 28.71], [-6.68, -1.03, 27.53], [-4.33, -0.9, 27.43], [-5.64, -3.03, 26.61], [-5.26, 0.99, 26.62], [-5.12, -1.31, 25.34], [-3.41, 0.37, 25.19], [-6.29, 0.54, 24.64], [-2.57, -1.4, 23.94]], "largest_force_eV_per_A": 0.066}, "notes_on_the_results": {"warnings": ["Alone, the slab of B₄C has states deep in its gap, as a face that isn't fully reconstructed does. Its bare levels, the dipole and the work may therefore be far from a real surface's, and so may the line-up where the crystals hardly bond.", "Alone, the slab of FeSi has states deep in its gap, as a face that isn't fully reconstructed does. Its bare levels, the dipole and the work may therefore be far from a real surface's, and so may the line-up where the crystals hardly bond.", "The joined cell has next to no gap in r²SCAN, so the offsets depend on how the states there are filled.", "Alone, the slab of B₄C has rearranged, moving an atom of B by 1.3 Å. Its bare levels are that slab's, and the work is measured against it."]}, "run_times": ["structure search with the learned potential PET-MAD and D3 (356 atoms): 1,188 s on 16 vCPUs (AMD EPYC).", "r²SCAN+rVV10 potentials and edges of a bulk crystal in our DFT code, 2 runs (8 to 15 atoms): 5 to 6 s each on 16 vCPUs (AMD EPYC).", "HSE06 band edges of a bulk crystal in our DFT code, 2 runs (8 to 15 atoms): 6 to 10 s each on 16 vCPUs (AMD EPYC).", "r²SCAN+rVV10 relaxation of a slab in our DFT code, 5 runs (176 to 356 atoms): 107 to 1,434 s each on 16 vCPUs (Intel Xeon).", "r²SCAN+rVV10 single point of a slab in our DFT code, 2 runs (356 atoms): 365 to 618 s each on 60 vCPUs (Intel Xeon).", "r²SCAN+rVV10 single point of a slab in our DFT code, 3 runs (176 to 180 atoms): 143 to 434 s each on 16 vCPUs (Intel Xeon)."]}